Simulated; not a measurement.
{"formula": "Mg3CuGe2", "space_group": "Pnma", "property": "Bader charges", "method": {"name": "r²SCAN, with Bader's analysis of the density", "program": "our DFT code", "known_error": "In our tests on over 100 crystals, our DFT code's and VASP's mean charges of an element differed by 0.01 e in the median, and by about 0.3 e at most, in perchlorates, where our DFT code's match a calculation with all the electrons."}, "notes": ["Sites are numbered by element in the order of the structure's list, and are given only where an element's atoms differ by 0.05 e or more.", "A Bader charge is not an oxidation state: in a salt it's usually smaller, and in an alloy it also counts how the atoms share the space.", "Our own script averages the atoms' charges, and gives any maximum of the density on a bond between two like atoms of a non-metal or metalloid to those atoms.", "Electrons between the atoms, as in an electride, count as an atom's unless the density has a maximum there."], "structure": {"cell": {"a": 10.51, "b": 3.998, "c": 10.71}, "sites": [["Mg", "4c", 0.0533, 0.25, 0.1155], ["Mg", "4c", 0.223, 0.25, 0.7915], ["Mg", "4c", 0.3749, 0.25, 0.0483], ["Cu", "4c", 0.1221, 0.25, 0.3637], ["Ge", "4c", 0.3099, 0.25, 0.488], ["Ge", "4c", 0.4903, 0.25, 0.8071]], "relaxed_in": "r²SCAN", "starting_structure": "a guess, made by putting other elements into a known structure and scaling its cell"}, "values": {"mean_charges_e": {"Mg": 1.57, "Cu": -0.97, "Ge": -1.87}, "charges_of_unlike_sites_e": {"Ge1": -2.04, "Ge2": -1.7}, "mean_basin_volumes_Å3": {"Mg": 7.0, "Cu": 20.9, "Ge": 35.3}}, "ground_state": {"method": "r²SCAN", "program": "our DFT code", "energy_above_hull_meV_per_atom": 95, "magnetic_order": "none"}, "run_times": {"this_property": ["Our DFT code, r²SCAN single point with Bader charges (24 atoms, 216 k-points): 47 s on 16 vCPUs (Intel Xeon)."]}}